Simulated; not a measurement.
{"material": "amorphous Sr₃₉Si₃₂Al₂₉ oxide", "family": "silicate, aluminate and oxynitride glasses", "design": {"Al": 29, "Mg": 0, "Sr": 39, "La": 0, "Y": 0, "Sc": 0, "Ta": 0, "Ti": 0, "nitrogen": 0}, "nominal_atomic_percent": {"Sr": 15.82, "Si": 12.98, "Al": 11.77, "O": 59.43}, "method": "One small cell of this glass, which a learned potential quenched from the melt. r²SCAN in the DFT code relaxed the atoms without spin, in a cell whose volume the potential had set, and HSE06 was run on the result. A gap lies between a cell's highest filled and lowest empty levels at Γ, so tail and defect states count. The formation energy is from the elements' crystals and O₂ and N₂ molecules, with no correction. The quench is many orders of magnitude faster than any real melt's, and the glass has no hydrogen or pores, so a deposited film may be denser or lighter. This composition may crystallise or unmix when it is really melted.", "check_against_measurements": "None of these values has been checked against measurements.", "atoms_in_the_cell": {"Al": 8, "O": 47, "Si": 11, "Sr": 13}, "shows_crystalline_order": false, "formation_energy_ev_per_atom": -3.162, "r2scan_gap_ev": 4.405, "hse06_gap_ev": 5.464, "relaxation": {"converged": true, "steps": 7, "energy_change_ev": -0.087, "largest_force_left_ev_per_angstrom": 0.019}, "structure_from_the_learned_potential": {"cubic_cell_side_angstrom": 10.558, "positions_angstrom": {"Al": [[9.559, 4.883, 8.874], [2.19, 2.899, 6.903], [8.78, 6.379, 0.99], [1.955, 8.584, 8.195], [3.087, 4.443, 1.485], [9.484, 8.137, 9.705], [5.647, 5.886, 0.067], [1.357, 2.873, 9.797]], "O": [[0.291, 3.003, 1.899], [9.271, 6.337, 9.8], [0.62, 4.368, 9.219], [8.039, 8.573, 5.764], [6.513, 0.648, 0.462], [1.581, 5.329, 1.754], [4.219, 8.718, 1.167], [5.706, 7.403, 5.462], [8.847, 1.315, 7.045], [9.271, 5.304, 7.168], [7.108, 0.291, 3.053], [2.78, 7.874, 9.588], [2.933, 1.64, 5.941], [4.642, 9.794, 9.268], [8.199, 3.779, 9.161], [8.205, 9.16, 9.092], [7.064, 6.246, 0.938], [5.555, 3.198, 4.618], [0.477, 2.913, 6.495], [9.566, 5.339, 2.091], [4.852, 10.372, 6.315], [6.76, 4.468, 6.993], [7.211, 7.998, 3.331], [2.69, 3.182, 0.37], [0.304, 8.477, 8.696], [4.186, 1.203, 3.27], [9.369, 8.108, 0.974], [3.764, 3.793, 2.939], [6.216, 2.252, 8.352], [2.337, 10.165, 7.562], [8.635, 3.365, 5.465], [8.627, 1.733, 1.394], [0.349, 0.359, 2.049], [2.781, 4.524, 6.628], [6.119, 2.65, 2.09], [2.888, 7.385, 4.04], [2.234, 7.645, 6.676], [0.708, 4.301, 4.007], [7.859, 5.926, 5.026], [5.364, 7.375, 9.673], [2.493, 2.454, 8.537], [5.625, 4.624, 9.382], [2.662, 9.797, 5.011], [0.469, 8.27, 4.83], [4.064, 5.669, 0.762], [0.105, 1.693, 10.253], [10.099, 1.044, 4.837]], "Si": [[4.915, 2.64, 3.261], [7.062, 1.327, 1.821], [4.226, 8.507, 10.111], [10.273, 1.609, 1.288], [3.268, 0.1, 6.321], [6.695, 3.781, 8.513], [7.223, 7.477, 4.86], [9.714, 2.154, 5.943], [8.129, 4.78, 6.132], [2.059, 8.25, 5.121], [0.332, 4.546, 2.489]], "Sr": [[4.445, 1.532, 9.915], [1.741, 1.755, 3.746], [4.953, 9.423, 3.74], [6.524, 1.617, 5.978], [0.733, 5.623, 5.867], [9.29, 9.56, 3.39], [3.071, 5.26, 8.926], [2.031, 7.696, 1.706], [4.413, 5.355, 5.01], [6.192, 8.687, 7.608], [6.855, 8.806, 0.934], [9.889, 9.636, 6.737], [8.304, 1.15, 9.377]]}}, "structure_relaxed_by_dft": {"cubic_cell_side_angstrom": 10.558, "positions_angstrom": {"Al": [[9.562, 4.896, 8.89], [2.196, 2.89, 6.901], [8.781, 6.403, 1.025], [1.954, 8.572, 8.182], [3.085, 4.413, 1.481], [9.486, 8.148, 9.712], [5.654, 5.867, 0.094], [1.352, 2.863, 9.792]], "O": [[0.269, 3.04, 1.85], [9.278, 6.348, 9.826], [0.623, 4.368, 9.228], [8.024, 8.59, 5.764], [6.508, 0.649, 0.467], [1.589, 5.306, 1.744], [4.205, 8.693, 1.153], [5.709, 7.398, 5.445], [8.865, 1.316, 7.065], [9.284, 5.348, 7.186], [7.091, 0.302, 3.054], [2.789, 7.85, 9.568], [2.904, 1.622, 5.923], [4.655, 9.762, 9.267], [8.2, 3.793, 9.162], [8.206, 9.168, 9.095], [7.067, 6.267, 0.954], [5.527, 3.175, 4.623], [0.472, 2.934, 6.531], [9.591, 5.418, 2.164], [4.861, 10.381, 6.292], [6.773, 4.518, 7.017], [7.225, 8.009, 3.331], [2.696, 3.163, 0.359], [0.304, 8.489, 8.696], [4.189, 1.181, 3.244], [9.348, 8.142, 0.98], [3.741, 3.761, 2.941], [6.218, 2.267, 8.334], [2.357, 10.15, 7.557], [8.641, 3.386, 5.507], [8.618, 1.712, 1.381], [0.339, 0.408, 2.065], [2.803, 4.513, 6.618], [6.098, 2.651, 2.087], [2.856, 7.333, 4.049], [2.196, 7.632, 6.662], [0.747, 4.258, 3.991], [7.887, 5.948, 5.039], [5.366, 7.349, 9.678], [2.496, 2.452, 8.536], [5.619, 4.6, 9.407], [2.685, 9.763, 5.004], [0.46, 8.306, 4.797], [4.069, 5.655, 0.789], [0.095, 1.685, 10.249], [10.1, 1.073, 4.847]], "Si": [[4.902, 2.623, 3.254], [7.047, 1.338, 1.822], [4.23, 8.479, 10.101], [10.255, 1.635, 1.281], [3.268, 0.094, 6.306], [6.701, 3.791, 8.517], [7.224, 7.486, 4.855], [9.721, 2.17, 5.968], [8.143, 4.811, 6.153], [2.04, 8.238, 5.107], [0.333, 4.552, 2.49]], "Sr": [[4.438, 1.515, 9.922], [1.729, 1.776, 3.703], [4.952, 9.429, 3.731], [6.546, 1.612, 5.946], [0.734, 5.586, 5.838], [9.286, 9.614, 3.398], [3.081, 5.231, 8.923], [2.057, 7.632, 1.713], [4.417, 5.337, 4.958], [6.198, 8.655, 7.608], [6.86, 8.823, 0.927], [9.88, 9.644, 6.748], [8.294, 1.165, 9.383]]}}, "run_times": ["a learned potential's quench at 7 K/ps in LAMMPS, 4 melts to a run, 4 runs (397 to 404 atoms): 2,195 to 2,244 s each on 4 vCPUs (AMD EPYC).", "a learned potential's quench of 6 small cells in LAMMPS (81 atoms): 130 s on 4 vCPUs (AMD EPYC).", "r²SCAN relaxation, 6 runs (79 to 84 atoms): 24 to 47 s each on 16 vCPUs (AMD EPYC, Intel Xeon).", "r²SCAN single point, 6 runs (79 to 84 atoms): 6 to 15 s each on 16 vCPUs (AMD EPYC, Intel Xeon).", "HSE06 single point, 6 runs (79 to 84 atoms): 13 to 34 s each on 16 vCPUs (AMD EPYC, Intel Xeon)."]}